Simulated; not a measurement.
{"property": "segregation of a dopant, solute or vacancy to a planar fault", "host": "ZnO", "host_structure": "wurtzite", "fault": "I2 stacking fault on (0 0 0 1)", "guest": "P on a site of O, at a charge of −1", "series": ["Guests on sites of O at the I2 stacking fault on (0 0 0 1) in wurtzite ZnO"], "definition": "A segregation energy is that of the cell with the guest at a site, less that with it at the reference, 12.7 Å from the fault's middle. A negative one means that the fault binds the guest. The cell has a uniform background of opposite charge, and no free carriers. The record is for this charge alone, which needn't be the stable one. The fault is polar: in r²SCAN an electron's potential energy steps by −0.168 eV across it, as the height rises towards the cation face. So a negative guest lies 0.168 eV higher anywhere below the fault, until free carriers screen the step. Its energies are shifted to count from the crystal on the other side, with the repeated cell's own field taken out. Every method takes r²SCAN's step, so they agree more than they otherwise would.", "method": "r²SCAN, with plane waves and PAW, in a fixed periodic cell of 240 sites, in which the faults lie 26 Å apart and the guest 11.2 Å from its images. The learned potential PET-MAD, which knows no charge, relaxed 24 starts, with the guest or its neighbours pushed off each site. r²SCAN relaxed every atom, from each ideal site, shaken and without symmetry. The plane waves faded out smoothly about a cutoff of 540 eV, with Gaussian smearing of 0.01 eV, and energies are taken to zero width. The k-mesh was 2×2×1, shifted off Γ. The DFT code's search for lower electronic states ran on each final structure, and included magnetic ones. HSE06 and PBEsol repeated the main sites as single points on r²SCAN's structures, at 510 and 510 eV. The structures were scaled by 0.999 for PBEsol, which brings the pure host to that functional's own volume. There is no spin–orbit coupling, and no vibration or temperature. Neighbours are listed out to 2.40 Å, or to 1.22 times the nearest one's distance if that is more.", "known_errors": "No segregation energy has been checked against a measurement. Wider or longer cells moved ten guests' energies by 0.003 eV (3%) on average, and at most by 0.019. A search with about three times the starts, and harder shakes, changed one of 32 cases drawn at random by over 0.01 eV: an interstitial H, by 0.08. None of those guests had a lone pair.", "segregation_energy_on_the_site_nearest_the_fault's_middle_eV": {"r2SCAN": -0.049, "HSE06": -0.06, "PBEsol": -0.03}, "agreement": "The methods agree on the sign. They span 0.03, or 65% of their mean size.", "sites": [{"height_ang": -0.32, "segregation_energy_eV": {"r2SCAN": -0.049, "HSE06": -0.06, "PBEsol": -0.03}, "r2SCAN": {"without_the_guest": {"stacking": "cubic", "neighbours_ang": "3 Zn at 1.972, 1 Zn at 1.982", "bader_charge_e": -1.28}, "neighbours_ang": "3 Zn at 2.206, 1 Zn at 2.219", "move_off_the_site_ang": 0.03, "bader_charge_e": -0.96, "gap_on_a_mesh_that_misses_the_band_edges_eV": 0.86}}, {"height_ang": 2.3, "segregation_energy_eV": {"r2SCAN": -0.044, "HSE06": -0.065, "PBEsol": -0.028}, "r2SCAN": {"without_the_guest": {"stacking": "cubic", "neighbours_ang": "3 Zn at 1.972, 1 Zn at 1.982", "bader_charge_e": -1.29}, "neighbours_ang": "3 Zn at 2.207, 1 Zn at 2.217", "move_off_the_site_ang": 0.01, "bader_charge_e": -0.98, "gap_on_a_mesh_that_misses_the_band_edges_eV": 0.9}}, {"height_ang": -2.93, "segregation_energy_eV": {"r2SCAN": 0.073}, "r2SCAN": {"without_the_guest": {"stacking": "hexagonal", "neighbours_ang": "3 Zn at 1.972, 1 Zn at 1.977", "bader_charge_e": -1.29}, "neighbours_ang": "3 Zn at 2.207, 1 Zn at 2.220", "move_off_the_site_ang": 0.04, "bader_charge_e": -0.97, "gap_on_a_mesh_that_misses_the_band_edges_eV": 0.78}}, {"height_ang": 4.91, "segregation_energy_eV": {"r2SCAN": -0.002}, "r2SCAN": {"without_the_guest": {"stacking": "hexagonal", "neighbours_ang": "3 Zn at 1.971, 1 Zn at 1.977", "bader_charge_e": -1.29}, "neighbours_ang": "3 Zn at 2.207, 1 Zn at 2.218", "move_off_the_site_ang": 0.01, "bader_charge_e": -0.99, "gap_on_a_mesh_that_misses_the_band_edges_eV": 0.9}}, {"height_ang": -10.75, "segregation_energy_eV": {"r2SCAN": 0.168}, "r2SCAN": {"without_the_guest": {"stacking": "hexagonal", "neighbours_ang": "3 Zn at 1.971, 1 Zn at 1.977", "bader_charge_e": -1.29}, "neighbours_ang": "3 Zn at 2.207, 1 Zn at 2.218", "move_off_the_site_ang": 0.01, "bader_charge_e": -0.99, "gap_on_a_mesh_that_misses_the_band_edges_eV": 0.74}}, {"height_ang": 12.73, "role": "the reference", "stands_at_eV": 0.0, "r2SCAN": {"without_the_guest": {"stacking": "hexagonal", "neighbours_ang": "3 Zn at 1.971, 1 Zn at 1.977", "bader_charge_e": -1.29}, "neighbours_ang": "3 Zn at 2.206, 1 Zn at 2.217", "move_off_the_site_ang": 0.01, "bader_charge_e": -0.99, "gap_on_a_mesh_that_misses_the_band_edges_eV": 0.77}}], "clean_fault_r2SCAN": {"energy_mJ_per_m2": 68.4, "expansion_along_the_normal_ang": 0.025, "volume_for_each_site_ang3": 11.82}, "perfect_crystal_r2SCAN": {"space_group": "P6_3mc (186)", "unstrained_cell_to_which_the_indices_refer": {"a_ang": 3.236, "b_ang": 3.236, "c_ang": 5.212, "alpha": 90.0, "beta": 90.0, "gamma": 120.0}, "bulk_modulus_at_fixed_shape_and_sites_GPa": 150, "unstrained_gap_eV": 1.26}, "structures_r2SCAN": {"about": "The atoms are those nearest the guest, in Å from it, with z along the fault's normal.", "cell_ang": [[9.707, -5.604, 0.0], [0.0, 11.208, 0.0], [-1.618, -0.934, 26.083]], "at_a_height_of_-0.32_ang": ["P 0.000 0.000 0.000", "Zn 1.812 1.046 0.700", "Zn -0.001 -2.092 0.700", "Zn -1.813 1.045 0.700", "Zn 0.001 0.000 -2.219", "O 1.700 0.982 2.718", "O 0.000 -1.964 2.718", "O -1.701 0.981 2.718", "O 1.659 -2.923 -0.013", "O -1.702 2.899 -0.013", "O 1.702 2.900 -0.013", "O 3.362 0.024 -0.013", "O -1.675 -0.967 -2.750", "O 1.676 -0.967 -2.750", "O -1.661 -2.924 -0.013", "O 0.001 1.935 -2.750", "O -3.363 0.024 -0.013"], "at_the_reference": ["P 0.000 0.000 0.000", "Zn -1.807 1.041 0.722", "Zn 1.806 1.042 0.722", "Zn -0.002 -2.085 0.721", "Zn -0.001 -0.001 -2.217", "Zn 0.000 0.000 3.102", "O -1.690 0.974 2.723", "O -0.001 -1.951 2.723", "O 1.689 0.975 2.724", "O 1.704 2.894 0.005", "O 1.653 -2.923 0.005", "O -1.705 2.893 0.006", "O 3.359 0.028 0.006", "O 1.672 0.964 -2.750", "O -1.655 -2.924 0.005", "O -1.673 0.964 -2.750", "O -3.360 0.028 0.005", "O -0.001 -1.932 -2.749"]}, "run_times": ["r²SCAN relaxation of the perfect crystal, in the DFT code (4 atoms): 13 s on 8 vCPUs (AMD EPYC).", "r²SCAN relaxation of a fault, with single points of it and of the perfect crystal, in the DFT code, 2 runs (20 to 36 atoms): 61 to 100 s each on 16 vCPUs (AMD EPYC).", "a search of a guest's sites and forms on the learned potential PET-MAD (240 atoms): 123 s on 16 vCPUs (Intel Xeon).", "r²SCAN runs of the wide cell without a guest, in the DFT code, 2 runs (240 atoms): 34 to 207 s each on 16 vCPUs (AMD EPYC).", "r²SCAN relaxation and single point of a guest at one site, in the DFT code, 6 runs (240 atoms): 605 to 1,365 s each on 16 vCPUs (AMD EPYC, Intel Xeon).", "HSE06 single points on r²SCAN's structures, in the DFT code (240 atoms): 2,371 s on 32 vCPUs (AMD EPYC).", "PBEsol search for the perfect crystal's volume, in the DFT code (4 atoms): 4 s on 8 vCPUs (AMD EPYC).", "PBEsol single points on r²SCAN's structures, in the DFT code, 3 runs (240 atoms): 338 to 736 s each on 16 vCPUs (AMD EPYC, AMD EPYC 9755, Intel Xeon Platinum 8488C)."]}